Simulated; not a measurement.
{"reaction": "Al(CH3CH(CH3)O)(CH3)2 + Si(O)(OSiH3)3 → Al(CH3CH(CH3)O)(CH2)(CH3) + Si(OH)(OSiH3)3", "site": "Si(O)(OSiH3)3 stands for a non-bridging oxygen, which is an Si–O radical. The surface is silica.", "what": "Abstraction. It breaks C–H, and makes O–H.", "abbreviations": {"CH3CH(CH3)O": "isopropoxide"}, "about": "In area-selective deposition, unwanted growth often starts at a few sites or flaws of the surface that should stay bare. This is one first reaction at such a site, of a precursor, a fragment of one, an inhibitor, a co-reactant or a by-product. The second reactant is a small molecule that stands for one site of a surface, and its other groups only cap the bonds that would go on into the solid. It's free in the gas, so it lacks the solid's stiffness, crowding and neighbouring sites, and a cap that bends round and binds can set a value or a trend. Each molecule is taken as a monomer, though some dimerise, as many of Al's do. The entropies and rates are those of two free molecules, so they don't give a chance of sticking to a surface. The reaction was listed by rule, so the same pair may react faster in another way, and its molecules may never have been made. A complex may be held by a cap, and needn't be the lowest. Formulas show which atoms were joined at the start, and no multiple bonds.", "method": {"program": "PySCF 2.15.1, in Gaussian basis sets with density fitting. Elements beyond Kr have scalar-relativistic core potentials, and lighter ones no relativity.", "search": "The learned potential OrbMol-v2 searched each molecule's shapes, conformers and spins. It sought the path from random guesses with the bonds half made, and by drawing the free molecules together, and followed each saddle down on both sides. Isomers of one complex are taken to interconvert freely.", "structures": "The lowest few forms of each molecule and the lowest path's saddles were relaxed in ωB97X-D3(BJ), in def2-TZVP with def2-SVP on C and H. So were that path's intermediates, and the reactants' complex and the deepest one where the potential binds them by over 34 kJ/mol, in one whole spin. That functional also gave the harmonic vibrations (by finite differences), the dipoles, the Mayer bond orders and the Hirshfeld charges, whose free atoms are spherical, spin-restricted Hartree–Fock ones.", "energies": "Single points on those structures in def2-TZVPD, with no counterpoise correction. ωB97M-V is the main method, and each molecule has the spin that is lowest in it. Open shells are unrestricted, and so is a singlet saddle, pair's complex or molecule with a partly filled d shell, where ωB97X-D3(BJ) finds that lower. Those states were tested for stability only in that functional, from which the others start. The d⁰ molecules of Cr, Ru and Os were tested too, unless a doubt says otherwise, but are taken as open shells only where all four functionals prefer that by 8 kJ/mol or more, since exact exchange favours it. Other singlet molecules are restricted and untested. r²SCAN has no exact exchange, and usually puts barriers too low. Spin–orbit coupling is left out, but for the levels of free O, OH and halogen atoms, which are from separate first-order PBE0 runs in our DFT code.", "CCSD(T)": "On restricted Hartree–Fock orbitals with a frozen core, in def2-TZVPP, plus MP2's change on going to def2-QZVPP. It isn't extrapolated to a complete basis. Transition metals' outer s and p shells, and the d shells of Ga to Br and In to I, are correlated in these valence bases with no counterpoise correction, which overbinds their saddles and complexes (by up to 26 kJ/mol, or 39%, in a few tests in MP2).", "thermal_terms": "Ideal gases at 1 bar, of rigid rotors with unscaled harmonic vibrations, each in one conformer. The entropy of modes under about 100 cm⁻¹ is damped by Grimme's formula. All the methods share these terms.", "rates": "Transition-state theory from the free reactants over each saddle, with Eckart's tunnelling. That is in series with their meeting, as hard spheres 5 Å across, and with the products' parting, by detailed balance with such a meeting (or for a single product, with its falling apart at kT/h). They're forward rates, in the limit of high pressure, with any complex in a steady state. An error of 10 kJ/mol changes one eightfold at 300 °C. The shared entropies' error can be tenfold too, and isn't in the spread."}, "known_errors": ["Against measurements on small molecules, ωB97M-V missed three of our five marks. Its reaction enthalpies are off by 7 kJ/mol on average (8%) in 27 cases with no transition metal, which passed, and by 20 (24%) in 14 with one, which missed. Its 16 rates of abstraction are off threefold on average, which passed. Its 12 other rates are off twentyfold, and their changes between like cases by 106%, which missed. The worst are its only two of transition metals: Ti(NMe2)4 with NH3 is ten million times too slow, for no known reason, and Fe(CO)4 with H2, which changes spin, 20,000 times too fast. Its 20 activation energies are off by 7 kJ/mol (42%), which missed. In that order CCSD(T), which lacks that Ti case, is off by 6%, 16%, elevenfold, eightfold and 21%. Four more cases have no calculated rate. Nearly all the rates are of silanes and germanes, and none is of Mo, W, Ru, Rh or Ir, nor of an exchange between centres, a silylation, an addition to an oxo or a transfer of O.", "In 47 random cases with a rate, most of them small, a separate search from other random starts gave one over ten times higher in 1 (2%), by 300,000 times, and over ten times lower in 2.", "DFT refines only the potential's lowest saddle for a stage, unless that fails. ", "No site's model was checked against a measurement on a surface. So a small difference between two sites may be chance."], "molecules": {"Al(CH3CH(CH3)O)(CH3)2": {"spin": "singlet", "reacting_bonds": ["C–H 1.10 Å, order 0.93"], "charges_e": ["Al +0.61", "C -0.31"], "dipole_D": 0.99, "symmetry_number": 1}, "Si(O)(OSiH3)3": {"spin": "doublet", "dipole_D": 1.33, "symmetry_number": 1}, "Al(CH3CH(CH3)O)(CH2)(CH3)": {"spin": "doublet", "charges_e": ["Al +0.58"], "dipole_D": 1.12, "symmetry_number": 1}, "Si(OH)(OSiH3)3": {"spin": "singlet", "reacting_bonds": ["O–H 0.96 Å, order 0.93"], "charges_e": ["O -0.31"], "dipole_D": 0.85, "symmetry_number": 1}}, "reaction_enthalpy_at_298_K_kJ_mol": {"ωB97M-V": -93.1, "PW6B95-D3(BJ)": -87.7, "PBE0-D3(BJ)": -91.3, "r²SCAN-D4": -93.4, "CCSD(T)": -103.7, "range": "16.0 kJ/mol, 17% of their mean size", "signs": "agree"}, "of_which_zero_point_kJ_mol": -1.9, "reaction_entropy_at_298_K_J_mol_K": -12.6, "ωB97M-V_reaction_free_energy_at_1_bar_kJ_mol": {"100 °C": -89.0, "200 °C": -88.8, "300 °C": -88.9, "400 °C": -89.2}, "paths": [{"whole_spin": "doublet", "tries": 88, "path": "The lowest found. A lower one may exist.", "stages": [{"no_barrier": "On the potential the free reactants can fall together into the products' complex with no barrier. ωB97X-D3(BJ) single points at 19 places on that approach, from +5 to -120 kJ/mol over those molecules in their lowest spins, show none over 4 kJ/mol, though one between two of them wouldn't show, and that functional and basis tend to bind more than ωB97M-V does."}], "lowest_complexes_found": [{"what": "the reactants' complex", "enthalpy_over_the_free_reactants_at_298_K_kJ_mol": {"ωB97M-V": -280.1, "PW6B95-D3(BJ)": -288.1, "PBE0-D3(BJ)": -275.8, "r²SCAN-D4": -288.8, "range": "13.0 kJ/mol, 5% of their mean size", "signs": "agree"}, "entropy_at_298_K_J_mol_K": -245.0, "parting": ["C–H 1.09 Å, order 0.93"], "forming": ["O–H 2.97 Å, order 0.00"], "other_bonds_between_the_two": ["Al–O 1.72 Å, order 1.05"], "charge_on_the_first_reactants_atoms_e": 0.37, "spin_on_them": 0.98}]}], "rates": {"no_saddle": "The methods enter only by the reaction's free energy, so their agreement says nothing of the rate's error.", "°C": [100, 200, 300, 400], "log10_rate_constant_cm3_per_molecule_and_s": {"hard spheres": [-9.6, -9.5, -9.5, -9.5]}, "ωB97M-V_log10_chance_per_collision": [0.0, 0.0, 0.0, 0.0], "ωB97M-V_limited_at_300_°C_by": "the reactants' meeting, so this is only a ceiling, and the need to line up can make the real rate far lower"}, "doubts": ["Some of these results are doubtful; see the notes after them."], "notes_on_the_results": {"doubts": ["The pair has a bound form at -280 kJ/mol in ωB97M-V, far under both the free reactants and the products. Unless only a cap holds that, the molecule may stay on the site instead, or react in another way.", "At 100 °C and 1 bar a complex's free energy in ωB97M-V is 100 kJ/mol under both the free reactants' and the products'. So once collisions have cooled it the pair can be held there, and the products may come far more slowly than this rate, which counts only free reactants."]}, "run_times": ["search over shapes, conformers and spins, with the learned potential OrbMol-v2, 4 runs (17 to 20 atoms): 46 to 78 s each on 4 vCPUs (AMD EPYC, Intel Xeon).", "ωB97X-D3(BJ) relaxations and vibrations, and single points in four functionals, in PySCF, 2 runs (19 to 20 atoms): 726 to 1,103 s each on 8 vCPUs (AMD EPYC).", "ωB97X-D3(BJ) relaxations and vibrations, and single points in four functionals, in PySCF, 2 runs (17 to 18 atoms): 841 to 2,027 s each on 16 vCPUs (AMD EPYC, Intel Xeon).", "search for a reaction's path, with the learned potential OrbMol-v2 (37 atoms): 1,279 s on 16 vCPUs (AMD EPYC).", "ωB97X-D3(BJ) single points along a path, in PySCF (37 atoms): 6,416 s on 32 vCPUs (Intel Xeon).", "ωB97X-D3(BJ) relaxation of a complex, its vibrations, and single points in four functionals, in PySCF (37 atoms): 9,774 s on 32 vCPUs (AMD EPYC).", "CCSD(T) in a triple-zeta basis, and MP2 in that and a quadruple-zeta one, in PySCF (20 atoms): 2,099 s on 16 vCPUs (Intel Xeon).", "CCSD(T) in a triple-zeta basis, and MP2 in that and a quadruple-zeta one, in PySCF, 3 runs (17 to 19 atoms): 2,773 to 15,304 s each on 32 vCPUs (AMD EPYC, Intel Xeon)."]}